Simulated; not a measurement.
{"formula": "Ti5FeIr6", "space_group": "Immm", "property": "magnetocrystalline anisotropy and orbital moments", "method": {"name": "r²SCAN with spin–orbit coupling, in the projected form, by second variation, summed by tetrahedra", "program": "dft", "known_error": "On 20 ferromagnetic metals in our tests, given their measured structures and orders, it had the measured easy direction for 16 and the anisotropy constant within a factor of two for 10, but another order can reverse its sign. r²SCAN has no unique form for spins that can tilt. On 60 random magnets with small cells, in the DFT code but with smearing, older PAW data and coarser k-meshes, the spin–orbit part in its multicollinear form, which we trust less, differed from the projected form's by a median of 21%, and had the other sign for 6. In the projected form, second variation came within 10% of self-consistent runs for 56 of the 58 of those that had both."}, "notes": ["With so heavy an element, second variation can be a third off a self-consistent result.", "The anisotropy is for 0 K, and includes the dipolar energy. We haven't tested the orbital moments against measurements.", "An element's sites are numbered as they come in the structure.", "The remaining notes are on the crystal's structure and ground state.", "r²SCAN can give a metal moments that are too large, or that the real one lacks, and can choose the wrong order."], "caution": "The crystal's structure or ground state is in some doubt; see the notes after the results.", "values": {"anisotropy_constant_MJ_per_m3": 0.34, "anisotropy_energy_meV_per_magnetic_atom": 0.37, "easy_axis": "b", "hard_axis": "c", "direction_is_clear_of_the_k_point_error": true, "spin_magnetisation_T": 0.14, "orbital_moments_μB": {"spins along b": {"Ti1": 0.002, "Ti2": -0.002, "Ti3": -0.008, "Fe": 0.057, "Ir1": 0.014, "Ir2": 0.007}, "spins along a": {"Ti1": -0.005, "Ti2": -0.027, "Ti3": -0.01, "Fe": 0.077, "Ir1": 0.011, "Ir2": 0.004}}}, "structure": {"cell": {"a": 4.137, "b": 6.918, "c": 12.262}, "sites": [["Ti", "2a", 0, 0, 0], ["Ti", "4i", 0, 0, 0.3576], ["Ti", "4j", 0.5, 0, 0.1816], ["Fe", "2d", 0.5, 0, 0.5], ["Ir", "4h", 0, 0.2783, 0.5], ["Ir", "8l", 0, 0.2345, 0.1676]], "relaxed_in": "r²SCAN", "starting_structure": "a guess, made by putting other elements into another crystal's structure, and relaxing or resizing it with learned potentials"}, "ground_state": {"method": "r²SCAN", "program": "dft", "energy_above_hull_meV_per_atom": 0, "magnetic_order": "ferromagnetic", "kind_of_order_is_decided_in_this_method": false}, "notes_on_the_results": {"notes": ["Spin–orbit coupling is added to the collinear state by second variation. In r²SCAN the spin moments within atomic spheres are Ti2 −0.30, Ti3 −0.13, Fe 2.96, Ir1 0.11, Ir2 0.05 μB. The magnetic atoms are taken to be those of Fe.", "The easiest direction is b. Spins along a cost 0.375 meV per magnetic atom more, and along c, the hardest, 0.810. The barrier between the first two is K = 0.342 MJ/m³, to within about 0.117 from the k-points and how they are summed.", "In meV per magnetic atom, the energy along a less that along b is made of +0.44 from spin–orbit coupling in second variation with smearing, −0.07 from removing the smearing and +0.01 from the dipolar fields between the atoms (without a sample's shape). Half the change in each element's spin–orbit energy is Ti +0.03, Fe +0.06, Ir +0.68. That splits what two elements cause together equally between them, and would add up to the first part if second order were exact. Here the shares add up to +0.77, which is far from it, so they are at best a rough guide to which element causes the anisotropy.", "Orbital moments are means over a site's atoms, projected on orthogonalised (Löwdin) atomic orbitals, in second variation, and positive where parallel to the atom's spin.", "The anisotropy field 2|K|/M would be 6.3 T and the hardness 4.84, but no field, magnetic hardness or energy product is given as a value where μ₀M is under 0.2 T.", "The dipolar part is summed over the spin density of the run without spin–orbit coupling. It leaves out each atom's field on itself, taking an atom to be all the points that lie nearest to it.", "In its projected form, r²SCAN sees the spin density only along the direction that is being tested, so a tilt of the spins away from that direction has no exchange field.", "The finest k-mesh has 6,561 points. The directions' energies are summed on it by tetrahedra, which have no smearing but converge more slowly with the k-mesh. The density, the spin and orbital moments and the elements' shares have a Gaussian smearing of 0.1 eV. The PAW data and the cutoff, of 627 eV, are the defaults of the DFT code.", "The remaining notes are on the crystal's structure and ground state.", "The magnetic order is undecided, since the lowest states are too close to rank with confidence."]}, "run_times": {"this_property": ["r²SCAN single point (12 atoms, 243 k-points, spin-polarised): 52 s on 4 vCPUs (Intel Xeon).", "NumPy and SciPy, dipolar sum over the spin density: 9 s on 4 vCPUs (Intel Xeon).", "r²SCAN single point with force-theorem magnetic anisotropy, continued from the converged state, 2 runs (12 atoms, 243 k-points, spin-polarised): 9.2 min (1,944-point k-mesh for the non-self-consistent bands) and 21 min (6,561-point k-mesh for the non-self-consistent bands) on 4 vCPUs (Intel Xeon).", "Together these used 2.1 vCPU-hours."]}}